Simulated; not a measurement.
{"formula": "Lu11Y5O24", "space_group": "C2", "property": "orbital make-up of the electronic states", "method": {"name": "r²SCAN, with Löwdin's projections of the states", "program": "our DFT code", "known_error": "In our tests on 61 crystals, our DFT code and VASP agreed within 0.05 eV on a centre and 1 point on a share nine times in ten, but another choice of orbitals often changes a share by 10 to 60% of itself, and typically moves a centre by 0.1 eV, or by 0.3 for an early metal's d and 0.7 for a metal's p."}, "notes": ["Our DFT code projects the states on free atoms' orbitals, made orthogonal by Löwdin's method, and our own script averages over energy, so counts and shares are approximate.", "A shell's centre is the mean energy of the middle 80% of its filled states, over all its element's atoms, and its marks are the means around their 10% and 90% points. Its count includes its share of the bonds, so a formally empty shell has one too.", "What a shell has below the lowest energy that is counted, as in the 2s bands of N, O and F, is left out, so its count can be short.", "Energies are from the valence-band top, and states are counted down to −12 eV. A shell may have gaps between its marks, so its centre is a mean and needn't be a level. Weight in a distant band can pull a mark far out, and the centre too.", "The shares of the highest filled and the lowest empty state are means over any states that are degenerate with them. Those within 0.3 eV can differ, since a flatter band nearby can outweigh that state.", "The d shells of Lu and Y are wide enough to take in part of the neighbours' states, so their weight in the filled states can be too high.", "r²SCAN puts Lu's filled 4f levels too high, so their centre is too shallow, and their share of the highest filled states can be too high.", "These states are calculated without spin–orbit coupling, which would split Lu 4f.", "The remaining notes are on the crystal's structure and ground state.", "The gap in r²SCAN is typically 20 to 30% too narrow, by our tests."], "caution": "Some of these results are doubtful; see the notes after them.", "structure": {"cell": {"a": 14.745, "b": 10.435, "c": 10.433, "beta": 134.96}, "sites": [["Lu", "2a", 0, 0, 0], ["Lu", "2a", 0, 0.5003, 0], ["Lu", "2b", 0, 0.4363, 0.5], ["Lu", "4c", 0.0318, 0.219, 0.7824], ["Lu", "4c", 0.0324, 0.7177, 0.2821], ["Lu", "4c", 0.2493, 0.4687, 0.0307], ["Lu", "4c", 0.2495, 0.4681, 0.5318], ["Y", "2b", 0, 0.9371, 0.5], ["Y", "4c", 0.2494, 0.2176, 0.2493], ["Y", "4c", 0.2491, 0.7194, 0.2482], ["O", "4c", 0.1065, 0.3486, 0.0071], ["O", "4c", 0.1066, 0.5877, 0.5071], ["O", "4c", 0.1064, 0.8488, 0.2059], ["O", "4c", 0.1088, 0.0901, 0.7104], ["O", "4c", 0.1187, 0.6183, 0.9756], ["O", "4c", 0.1195, 0.1182, 0.2631], ["O", "4c", 0.1196, 0.3175, 0.4768], ["O", "4c", 0.1208, 0.8172, 0.766], ["O", "4c", 0.1502, 0.0747, 0.0201], ["O", "4c", 0.15, 0.3626, 0.7804], ["O", "4c", 0.151, 0.5749, 0.2811], ["O", "4c", 0.1527, 0.8593, 0.5208]], "relaxed_in": "r²SCAN", "starting_structure": "a guess, made by putting other elements into another crystal's structure, and relaxing or resizing it with learned potentials"}, "values": {"filled_shells": {"Lu 5d": {"electrons_per_atom": 1.2, "centre_eV": -2.42, "lower_mark_eV": -3.4, "upper_mark_eV": -1.0}, "Lu 4f": {"electrons_per_atom": 14.0, "centre_eV": -1.54, "lower_mark_eV": -2.1, "upper_mark_eV": -1.0}, "Y 4d": {"electrons_per_atom": 1.2, "centre_eV": -2.45, "lower_mark_eV": -3.5, "upper_mark_eV": -1.0}, "O 2p": {"electrons_per_atom": 4.9, "centre_eV": -1.89, "lower_mark_eV": -3.2, "upper_mark_eV": -0.4}}, "shares_within_0.3_eV_of_the_valence_band_top_percent": {"O 2p": 73, "Lu 4f": 23, "Lu 5d": 1, "Y 4d": 1, "the rest": 2}, "shares_within_0.3_eV_of_the_conduction_band_bottom_percent": {"Y 4d": 13, "O 2p": 7, "Lu 5d": 5, "the rest": 74}, "shares_of_the_highest_filled_state_percent": {"O 2p": 76, "Lu 4f": 21, "Lu 5d": 1, "the rest": 2}, "shares_of_the_lowest_empty_state_percent": {"Y 4d": 11, "O 2p": 5, "Lu 5d": 4, "the rest": 80}}, "ground_state": {"method": "r²SCAN", "program": "our DFT code", "energy_above_hull_meV_per_atom": 2, "magnetic_order": "none"}, "notes_on_the_results": {"notes": ["The rest of the states lies in shells that aren't named, such as most elements' outer s, or in no orbital, as between the atoms. At the conduction-band bottom it is so large that the named shells are a poor description. Most metals' empty p shells aren't projected on, so their neighbours' counts and shares take in part of that weight."]}, "run_times": {"this_property": ["Our DFT code, r²SCAN single point with density of states (40 atoms, 4×4×4 k-mesh, 8×8×8 k-mesh for the density of states): 9.8 min on 16 vCPUs (AMD EPYC)."]}}